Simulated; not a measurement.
{"series": "On bare anatase TiO₂(101), HL hands one L to one Ti atom, while the rest of it bonds to an O atom", "what_changes": "the ligand L", "about": "These values are gathered from the members' own records, and the series may have further members that aren't given here. A pair of members is compared in the methods that have both. The methods disagree on it if two put it in opposite orders, each by more than any stated margin, and it's otherwise too close to tell if one is within that margin. Signs are counted likewise. A percentage is null where the mean size is within the margin. Agreement between methods doesn't show that they're right.", "quantities": [{"quantity": "the barrier from the lowest earlier minimum on the surface to the saddle, in eV", "methods_and_checks": ["A model of a step in thermal atomic layer etching. Materials and reagents are varied systematically, so this pair needn't be a known or workable etch. A star marks what is bound to the surface. Each gas is the one written molecule, though some would condense or form dimers, as those of Al and Ga do strongly. Plane-wave PAW DFT on slabs in the DFT code, with no zero-point terms. A learned potential proposed the structures, r²SCAN+rVV10 converged them, and any other method is a single point on those. This sort of step hasn't been checked against measurements on surfaces. RPBE has no dispersion term, so can put a state that dispersion binds, as it does a large adsorbed molecule, far too high. The methods' agreement is therefore also counted without it. A search with twice the effort and another seed led DFT to a highest saddle or a product over 0.1 eV lower in 8 of 28 repeated cases (by up to 1.19 eV), and to another sort of outcome in 3. On bare oxides alone, it found a lower one in 4 of 7."], "members": [{"member": "acac", "note": "O* + Hacac → O–H* + acac*. acac is acetylacetonate. H goes to a bridging O that isn't bonded to that Ti atom. DFT also followed a path whose top lies 0.17 eV lower. Its own record lists a doubt.", "r²SCAN+rVV10": 0.4, "HSE06-D3(BJ)": 0.5, "rev-vdW-DF2": 0.36, "RPBE": 0.32, "ωB97M-V": 0.52}, {"member": "hfac", "note": "O* + Hhfac → O–H* + hfac*. hfac is hexafluoroacetylacetonate. H goes to a bridging O that isn't bonded to that Ti atom.", "r²SCAN+rVV10": 0.04, "HSE06-D3(BJ)": 0.06, "rev-vdW-DF2": 0.04, "RPBE": 0.12, "ωB97M-V": 0.15}], "agreement": {"margin": 0.03, "all methods but RPBE": {"on_each_member's_sign": {"agree": 2, "disagree": 0}, "on_each_pair's_order": {"agree": 1, "disagree": 0}}, "all methods": {"on_each_member's_sign": {"agree": 2, "disagree": 0}, "on_each_pair's_order": {"agree": 1, "disagree": 0}}, "HSE06-D3(BJ) against r²SCAN+rVV10": {"on_each_member's_sign": {"agree": 2, "disagree": 0}, "on_each_pair's_order": {"agree": 1, "disagree": 0}, "mean_difference": 0.06, "mean_absolute_difference_as_percent_of_the_mean_size": 27.3, "mean_absolute_difference_in_changes_between_members_as_percent_of_their_mean_size": 22.2}, "rev-vdW-DF2 against r²SCAN+rVV10": {"on_each_member's_sign": {"agree": 2, "disagree": 0}, "on_each_pair's_order": {"agree": 1, "disagree": 0}, "mean_difference": -0.02, "mean_absolute_difference_as_percent_of_the_mean_size": 9.1, "mean_absolute_difference_in_changes_between_members_as_percent_of_their_mean_size": 11.1}, "ωB97M-V against r²SCAN+rVV10": {"on_each_member's_sign": {"agree": 2, "disagree": 0}, "on_each_pair's_order": {"agree": 1, "disagree": 0}, "mean_difference": 0.115, "mean_absolute_difference_as_percent_of_the_mean_size": 52.3, "mean_absolute_difference_in_changes_between_members_as_percent_of_their_mean_size": 2.8}, "RPBE against r²SCAN+rVV10": {"on_each_member's_sign": {"agree": 2, "disagree": 0}, "on_each_pair's_order": {"agree": 1, "disagree": 0}, "mean_difference": 0.0, "mean_absolute_difference_as_percent_of_the_mean_size": 36.4, "mean_absolute_difference_in_changes_between_members_as_percent_of_their_mean_size": 44.4}}}, {"quantity": "the largest rise on the whole way from the reactants to the products, any desorption included, in eV", "methods_and_checks": ["A model of a step in thermal atomic layer etching. Materials and reagents are varied systematically, so this pair needn't be a known or workable etch. A star marks what is bound to the surface. Each gas is the one written molecule, though some would condense or form dimers, as those of Al and Ga do strongly. Plane-wave PAW DFT on slabs in the DFT code, with no zero-point terms. A learned potential proposed the structures, r²SCAN+rVV10 converged them, and any other method is a single point on those. This sort of step hasn't been checked against measurements on surfaces. RPBE has no dispersion term, so can put a state that dispersion binds, as it does a large adsorbed molecule, far too high. The methods' agreement is therefore also counted without it. A search with twice the effort and another seed led DFT to a highest saddle or a product over 0.1 eV lower in 8 of 28 repeated cases (by up to 1.19 eV), and to another sort of outcome in 3. On bare oxides alone, it found a lower one in 4 of 7."], "members": [{"member": "acac", "note": "O* + Hacac → O–H* + acac*. acac is acetylacetonate. H goes to a bridging O that isn't bonded to that Ti atom. DFT also followed a path whose top lies 0.17 eV lower. Its own record lists a doubt.", "r²SCAN+rVV10": 0.4, "HSE06-D3(BJ)": 0.5, "rev-vdW-DF2": 0.36, "RPBE": 0.39, "ωB97M-V": 0.52}, {"member": "hfac", "note": "O* + Hhfac → O–H* + hfac*. hfac is hexafluoroacetylacetonate. H goes to a bridging O that isn't bonded to that Ti atom.", "r²SCAN+rVV10": 0.04, "HSE06-D3(BJ)": 0.06, "rev-vdW-DF2": 0.04, "RPBE": 0.58, "ωB97M-V": 0.15}], "agreement": {"margin": 0.03, "all methods but RPBE": {"on_each_member's_sign": {"agree": 2, "disagree": 0}, "on_each_pair's_order": {"agree": 1, "disagree": 0}}, "all methods": {"on_each_member's_sign": {"agree": 2, "disagree": 0}, "on_each_pair's_order": {"agree": 0, "disagree": 1}}, "HSE06-D3(BJ) against r²SCAN+rVV10": {"on_each_member's_sign": {"agree": 2, "disagree": 0}, "on_each_pair's_order": {"agree": 1, "disagree": 0}, "mean_difference": 0.06, "mean_absolute_difference_as_percent_of_the_mean_size": 27.3, "mean_absolute_difference_in_changes_between_members_as_percent_of_their_mean_size": 22.2}, "rev-vdW-DF2 against r²SCAN+rVV10": {"on_each_member's_sign": {"agree": 2, "disagree": 0}, "on_each_pair's_order": {"agree": 1, "disagree": 0}, "mean_difference": -0.02, "mean_absolute_difference_as_percent_of_the_mean_size": 9.1, "mean_absolute_difference_in_changes_between_members_as_percent_of_their_mean_size": 11.1}, "ωB97M-V against r²SCAN+rVV10": {"on_each_member's_sign": {"agree": 2, "disagree": 0}, "on_each_pair's_order": {"agree": 1, "disagree": 0}, "mean_difference": 0.115, "mean_absolute_difference_as_percent_of_the_mean_size": 52.3, "mean_absolute_difference_in_changes_between_members_as_percent_of_their_mean_size": 2.8}, "RPBE against r²SCAN+rVV10": {"on_each_member's_sign": {"agree": 2, "disagree": 0}, "on_each_pair's_order": {"agree": 0, "disagree": 1}, "mean_difference": 0.265, "mean_absolute_difference_as_percent_of_the_mean_size": 125.0, "mean_absolute_difference_in_changes_between_members_as_percent_of_their_mean_size": 152.8}}}, {"quantity": "the saddle's energy from the gas, in eV", "methods_and_checks": ["A model of a step in thermal atomic layer etching. Materials and reagents are varied systematically, so this pair needn't be a known or workable etch. A star marks what is bound to the surface. Each gas is the one written molecule, though some would condense or form dimers, as those of Al and Ga do strongly. Plane-wave PAW DFT on slabs in the DFT code, with no zero-point terms. A learned potential proposed the structures, r²SCAN+rVV10 converged them, and any other method is a single point on those. This sort of step hasn't been checked against measurements on surfaces. RPBE has no dispersion term, so can put a state that dispersion binds, as it does a large adsorbed molecule, far too high. The methods' agreement is therefore also counted without it. A search with twice the effort and another seed led DFT to a highest saddle or a product over 0.1 eV lower in 8 of 28 repeated cases (by up to 1.19 eV), and to another sort of outcome in 3. On bare oxides alone, it found a lower one in 4 of 7."], "members": [{"member": "acac", "note": "O* + Hacac → O–H* + acac*. acac is acetylacetonate. H goes to a bridging O that isn't bonded to that Ti atom. DFT also followed a path whose top lies 0.17 eV lower. Its own record lists a doubt.", "r²SCAN+rVV10": -0.93, "HSE06-D3(BJ)": -0.84, "rev-vdW-DF2": -0.72, "RPBE": 0.39, "ωB97M-V": -0.84}, {"member": "hfac", "note": "O* + Hhfac → O–H* + hfac*. hfac is hexafluoroacetylacetonate. H goes to a bridging O that isn't bonded to that Ti atom.", "r²SCAN+rVV10": -1.08, "HSE06-D3(BJ)": -0.91, "rev-vdW-DF2": -0.75, "RPBE": 0.58, "ωB97M-V": -0.97}], "agreement": {"margin": 0.03, "all methods but RPBE": {"on_each_member's_sign": {"agree": 2, "disagree": 0}, "on_each_pair's_order": {"agree": 0, "disagree": 0, "too_close_to_tell": 1}}, "all methods": {"on_each_member's_sign": {"agree": 0, "disagree": 2}, "on_each_pair's_order": {"agree": 0, "disagree": 1}}, "HSE06-D3(BJ) against r²SCAN+rVV10": {"on_each_member's_sign": {"agree": 2, "disagree": 0}, "on_each_pair's_order": {"agree": 1, "disagree": 0}, "mean_difference": 0.13, "mean_absolute_difference_as_percent_of_the_mean_size": 12.9, "mean_absolute_difference_in_changes_between_members_as_percent_of_their_mean_size": 53.3}, "rev-vdW-DF2 against r²SCAN+rVV10": {"on_each_member's_sign": {"agree": 2, "disagree": 0}, "on_each_pair's_order": {"agree": 0, "disagree": 0, "too_close_to_tell": 1}, "mean_difference": 0.27, "mean_absolute_difference_as_percent_of_the_mean_size": 26.9, "mean_absolute_difference_in_changes_between_members_as_percent_of_their_mean_size": 80.0}, "ωB97M-V against r²SCAN+rVV10": {"on_each_member's_sign": {"agree": 2, "disagree": 0}, "on_each_pair's_order": {"agree": 1, "disagree": 0}, "mean_difference": 0.1, "mean_absolute_difference_as_percent_of_the_mean_size": 10.0, "mean_absolute_difference_in_changes_between_members_as_percent_of_their_mean_size": 13.3}, "RPBE against r²SCAN+rVV10": {"on_each_member's_sign": {"agree": 0, "disagree": 2}, "on_each_pair's_order": {"agree": 0, "disagree": 1}, "mean_difference": 1.49, "mean_absolute_difference_as_percent_of_the_mean_size": 148.3, "mean_absolute_difference_in_changes_between_members_as_percent_of_their_mean_size": 226.7}}}, {"quantity": "the adsorption energy, in eV", "methods_and_checks": ["A model of a step in thermal atomic layer etching. Materials and reagents are varied systematically, so this pair needn't be a known or workable etch. A star marks what is bound to the surface. Each gas is the one written molecule, though some would condense or form dimers, as those of Al and Ga do strongly. Plane-wave PAW DFT on slabs in the DFT code, with no zero-point terms. A learned potential proposed the structures, r²SCAN+rVV10 converged them, and any other method is a single point on those. This sort of step hasn't been checked against measurements on surfaces. RPBE has no dispersion term, so can put a state that dispersion binds, as it does a large adsorbed molecule, far too high. The methods' agreement is therefore also counted without it. A search with twice the effort and another seed led DFT to a highest saddle or a product over 0.1 eV lower in 8 of 28 repeated cases (by up to 1.19 eV), and to another sort of outcome in 3. On bare oxides alone, it found a lower one in 4 of 7."], "members": [{"member": "acac", "note": "O* + Hacac → O–H* + acac*. acac is acetylacetonate. Its own record lists a doubt.", "r²SCAN+rVV10": -1.33, "HSE06-D3(BJ)": -1.34, "rev-vdW-DF2": -1.08, "RPBE": 0.07, "ωB97M-V": -1.36}, {"member": "hfac", "note": "O* + Hhfac → O–H* + hfac*. hfac is hexafluoroacetylacetonate.", "r²SCAN+rVV10": -1.12, "HSE06-D3(BJ)": -0.97, "rev-vdW-DF2": -0.79, "RPBE": 0.46, "ωB97M-V": -1.12}], "agreement": {"margin": 0.03, "all methods but RPBE": {"on_each_member's_sign": {"agree": 2, "disagree": 0}, "on_each_pair's_order": {"agree": 1, "disagree": 0}}, "all methods": {"on_each_member's_sign": {"agree": 0, "disagree": 2}, "on_each_pair's_order": {"agree": 1, "disagree": 0}}, "HSE06-D3(BJ) against r²SCAN+rVV10": {"on_each_member's_sign": {"agree": 2, "disagree": 0}, "on_each_pair's_order": {"agree": 1, "disagree": 0}, "mean_difference": 0.07, "mean_absolute_difference_as_percent_of_the_mean_size": 6.5, "mean_absolute_difference_in_changes_between_members_as_percent_of_their_mean_size": 76.2}, "rev-vdW-DF2 against r²SCAN+rVV10": {"on_each_member's_sign": {"agree": 2, "disagree": 0}, "on_each_pair's_order": {"agree": 1, "disagree": 0}, "mean_difference": 0.29, "mean_absolute_difference_as_percent_of_the_mean_size": 23.7, "mean_absolute_difference_in_changes_between_members_as_percent_of_their_mean_size": 38.1}, "ωB97M-V against r²SCAN+rVV10": {"on_each_member's_sign": {"agree": 2, "disagree": 0}, "on_each_pair's_order": {"agree": 1, "disagree": 0}, "mean_difference": -0.015, "mean_absolute_difference_as_percent_of_the_mean_size": 1.2, "mean_absolute_difference_in_changes_between_members_as_percent_of_their_mean_size": 14.3}, "RPBE against r²SCAN+rVV10": {"on_each_member's_sign": {"agree": 0, "disagree": 2}, "on_each_pair's_order": {"agree": 1, "disagree": 0}, "mean_difference": 1.49, "mean_absolute_difference_as_percent_of_the_mean_size": 121.6, "mean_absolute_difference_in_changes_between_members_as_percent_of_their_mean_size": 85.7}}}, {"quantity": "the reaction energy, in eV", "methods_and_checks": ["A model of a step in thermal atomic layer etching. Materials and reagents are varied systematically, so this pair needn't be a known or workable etch. A star marks what is bound to the surface. Each gas is the one written molecule, though some would condense or form dimers, as those of Al and Ga do strongly. Plane-wave PAW DFT on slabs in the DFT code, with no zero-point terms. A learned potential proposed the structures, r²SCAN+rVV10 converged them, and any other method is a single point on those. This sort of step hasn't been checked against measurements on surfaces. RPBE has no dispersion term, so can put a state that dispersion binds, as it does a large adsorbed molecule, far too high. The methods' agreement is therefore also counted without it. A search with twice the effort and another seed led DFT to a highest saddle or a product over 0.1 eV lower in 8 of 28 repeated cases (by up to 1.19 eV), and to another sort of outcome in 3. On bare oxides alone, it found a lower one in 4 of 7."], "members": [{"member": "acac", "note": "O* + Hacac → O–H* + acac*. acac is acetylacetonate. Its own record lists a doubt.", "r²SCAN+rVV10": -1.53, "HSE06-D3(BJ)": -1.49, "rev-vdW-DF2": -1.19, "RPBE": -0.05, "ωB97M-V": -1.55}, {"member": "hfac", "note": "O* + Hhfac → O–H* + hfac*. hfac is hexafluoroacetylacetonate. The surface after is in the lowest form that was found with the ligand on that atom, and not the path's own. The surface's own O may have changed sites or bonds in it.", "r²SCAN+rVV10": -1.53, "rev-vdW-DF2": -1.14, "RPBE": 0.14, "HSE06-D3(BJ)": -1.47, "ωB97M-V": -1.52}], "agreement": {"margin": 0.03, "all methods but RPBE": {"on_each_member's_sign": {"agree": 2, "disagree": 0}, "on_each_pair's_order": {"agree": 0, "disagree": 0, "too_close_to_tell": 1}}, "all methods": {"on_each_member's_sign": {"agree": 1, "disagree": 1}, "on_each_pair's_order": {"agree": 0, "disagree": 0, "too_close_to_tell": 1}}, "HSE06-D3(BJ) against r²SCAN+rVV10": {"on_each_member's_sign": {"agree": 2, "disagree": 0}, "on_each_pair's_order": {"agree": 0, "disagree": 0, "too_close_to_tell": 1}, "mean_difference": 0.05, "mean_absolute_difference_as_percent_of_the_mean_size": 3.3, "mean_absolute_difference_in_changes_between_members_as_percent_of_their_mean_size": null}, "rev-vdW-DF2 against r²SCAN+rVV10": {"on_each_member's_sign": {"agree": 2, "disagree": 0}, "on_each_pair's_order": {"agree": 0, "disagree": 0, "too_close_to_tell": 1}, "mean_difference": 0.365, "mean_absolute_difference_as_percent_of_the_mean_size": 23.9, "mean_absolute_difference_in_changes_between_members_as_percent_of_their_mean_size": null}, "ωB97M-V against r²SCAN+rVV10": {"on_each_member's_sign": {"agree": 2, "disagree": 0}, "on_each_pair's_order": {"agree": 0, "disagree": 0, "too_close_to_tell": 1}, "mean_difference": -0.005, "mean_absolute_difference_as_percent_of_the_mean_size": 1.0, "mean_absolute_difference_in_changes_between_members_as_percent_of_their_mean_size": null}, "RPBE against r²SCAN+rVV10": {"on_each_member's_sign": {"agree": 1, "disagree": 1}, "on_each_pair's_order": {"agree": 0, "disagree": 0, "too_close_to_tell": 1}, "mean_difference": 1.57, "mean_absolute_difference_as_percent_of_the_mean_size": 102.9, "mean_absolute_difference_in_changes_between_members_as_percent_of_their_mean_size": null}}}]}